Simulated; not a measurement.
{"material": "P-3m1 La₂O₂Se(01-11) on Pnma Ba₅P₄(001)", "family": "junctions of semiconductors and insulators", "design": {"substrate": "Ba5P4", "film": "La2O2Se", "fit": 1}, "method": "Our DFT code. r²SCAN+rVV10 with PAW at 480 eV and a dipole correction, on two stoichiometric slabs that meet at one interface, in vacuum. A metal's slab is about 12 Å thick, and another's about 18 to 22 Å, or less in the densest crystals. The learned potential PET-MAD, with D3, thins the strained film, relaxes each slab's far face, and searches the placings of a few stored endings. It moves a magnetic metal, and some other magnets, only as a whole, and those thin as a usual metal does. For up to three pairs of endings, DFT then relaxes up to 6 Å on each side of the interface, with the rest of the film rigid, and the same atoms of each slab alone. The values are those of the pair with the highest work of separation less the cost of its two cuts, which is the potential's less what the bare slabs gain in DFT. Band edges are the unstrained bulk crystals' in HSE06, plus spin–orbit shifts from r²SCAN in VASP where an element is as heavy as Cu (in a magnet, only with Se, Br, Te or I). They are lined up by the atoms' potentials in each slab's middle, and followed to the interface along any field there. Where a metal's carriers enter r²SCAN's own bands, they are read just behind the relaxed atoms. The crystals were relaxed once beforehand in VASP's r²SCAN+rVV10, and PET-MAD ranked their faces.", "check_against_measurements": {"summary": "The valence offsets were compared with published measurements on 103 pairs, whatever face was measured, and the conduction offsets on 40, many of them derived from measured gaps. They were 0.91 and 0.93 eV off (root mean square). Half of the valence offsets were within 0.38 eV, but 19 missed by over 1 eV, and the worst by 3.9 eV. Sorted afterwards, those with a face that is said to be made neutral by a partly filled plane, or with a warning of a field, did no better than predicting no change, and those with a gap of over 6 eV were about 1.2 eV off. The work and the dipole are unchecked. About a fifth of the library was added after this comparison: most of its magnets, ordered alloys and semimetals, every crystal of over 24 atoms, and those with Pr, Nd or a noble gas.", "properties": {"valence offset": {"bar": "missed, with a mean error in a change of 0.92 eV, against a bar of 0.35 and 1.76 for predicting no change", "least_change_taken_as_resolved": "0.95 eV"}, "conduction offset": {"bar": "missed, with a mean error in a change of 0.70 eV, against a bar of 0.35 and 1.42 for predicting no change", "least_change_taken_as_resolved": "0.95 eV"}}}, "no_result": "The band edges of bulk Ba₅P₄ couldn't be calculated, so no DFT was run on the interface. The electrons did not reach self-consistency.", "run_times": ["r²SCAN+rVV10 potentials and edges of a bulk crystal in our DFT code, 2 runs (5 to 36 atoms): 5 to 35 s each on 16 vCPUs (AMD EPYC, Intel Xeon).", "HSE06 band edges of a bulk crystal in our DFT code (36 atoms): 22 s on 60 vCPUs (AMD EPYC).", "HSE06 band edges of a bulk crystal in our DFT code (5 atoms): 7 s on 16 vCPUs (AMD EPYC).", "structure search with the learned potential PET-MAD and D3 (228 atoms): 290 s on 16 vCPUs (AMD EPYC)."]}